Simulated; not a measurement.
{"property": "segregation of a dopant, solute or vacancy to a planar fault", "host": "GaN", "host_structure": "wurtzite", "fault": "inversion domain boundary of the type IDB* on (1 0 -1 0)", "guest": "Zn on a site of Ga, at a charge of −1", "series": ["Guests on sites of Ga at the inversion domain boundary of the type IDB* on (1 0 -1 0) in wurtzite GaN"], "definition": "A segregation energy is that of the cell with the guest at a site, less that with it at the reference, 7.4 Å from the fault's middle. A negative one means that the fault binds the guest. The two elements change places across the boundary, and one side is shifted by c/2, so that as built no like atoms bond. The cell has a uniform background of opposite charge, and no free carriers. The record is for this charge alone, which needn't be the stable one.", "method": "r²SCAN, with plane waves and PAW, in a fixed periodic cell of 288 sites, in which the faults lie 17 Å apart and the guest 9.6 Å from its images. The learned potential PET-MAD, which knows no charge, relaxed 24 starts, with the guest or its neighbours pushed off each site. r²SCAN relaxed every atom, from each ideal site, shaken and without symmetry. The plane waves faded out smoothly about a cutoff of 510 eV, with Gaussian smearing of 0.01 eV, and energies are taken to zero width. The k-mesh was 2×2×1, shifted off Γ. The DFT code's search for lower electronic states ran on each final structure, and included magnetic ones. HSE06 and PBEsol repeated the main sites as single points on r²SCAN's structures, at 480 and 480 eV. The structures were scaled by 1.000 for PBEsol, which brings the pure host to that functional's own volume. There is no spin–orbit coupling, and no vibration or temperature. Neighbours are listed out to 2.37 Å, or to 1.22 times the nearest one's distance if that is more.", "known_errors": "No segregation energy has been checked against a measurement. Wider or longer cells moved ten guests' energies by 0.003 eV (3%) on average, and at most by 0.019. A search with about three times the starts, and harder shakes, changed one of 32 cases drawn at random by over 0.01 eV: an interstitial H, by 0.08. None of those guests had a lone pair.", "segregation_energy_on_the_site_nearest_the_fault's_middle_eV": {"r2SCAN": -0.061, "HSE06": -0.061, "PBEsol": -0.055}, "agreement": "The methods agree on the sign. They span 0.006, or 10% of their mean size.", "sites": [{"height_ang": -0.98, "segregation_energy_eV": {"r2SCAN": -0.061, "HSE06": -0.061, "PBEsol": -0.055}, "r2SCAN": {"without_the_guest": {"neighbours_ang": "2 N at 1.928, 1 N at 1.948, 1 N at 1.982", "bader_charge_e": 1.67}, "neighbours_ang": "2 N at 1.987, 1 N at 2.026, 1 N at 2.099", "move_off_the_site_ang": 0.02, "bader_charge_e": 1.12, "gap_on_a_mesh_that_misses_the_band_edges_eV": 2.69}}, {"height_ang": -1.85, "segregation_energy_eV": {"r2SCAN": 0.124, "HSE06": 0.125, "PBEsol": 0.116}, "r2SCAN": {"without_the_guest": {"neighbours_ang": "2 N at 1.925, 1 N at 1.945, 1 N at 1.955", "bader_charge_e": 1.68}, "neighbours_ang": "2 N at 1.991, 1 N at 2.010, 1 N at 2.036", "move_off_the_site_ang": 0.01, "bader_charge_e": 1.13, "gap_on_a_mesh_that_misses_the_band_edges_eV": 2.7}}, {"height_ang": -3.71, "segregation_energy_eV": {"r2SCAN": -0.034}, "r2SCAN": {"without_the_guest": {"neighbours_ang": "2 N at 1.944, 2 N at 1.952", "bader_charge_e": 1.67}, "neighbours_ang": "3 N at 2.016, 1 N at 2.035", "move_off_the_site_ang": 0.0, "bader_charge_e": 1.12, "gap_on_a_mesh_that_misses_the_band_edges_eV": 2.77}}, {"height_ang": -4.61, "segregation_energy_eV": {"r2SCAN": 0.016}, "r2SCAN": {"without_the_guest": {"neighbours_ang": "3 N at 1.945, 1 N at 1.955", "bader_charge_e": 1.67}, "neighbours_ang": "2 N at 2.015, 2 N at 2.024", "move_off_the_site_ang": 0.0, "bader_charge_e": 1.12, "gap_on_a_mesh_that_misses_the_band_edges_eV": 2.75}}, {"height_ang": -6.46, "segregation_energy_eV": {"r2SCAN": -0.008}, "r2SCAN": {"without_the_guest": {"neighbours_ang": "3 N at 1.946, 1 N at 1.953", "bader_charge_e": 1.67}, "neighbours_ang": "3 N at 2.018, 1 N at 2.026", "move_off_the_site_ang": 0.0, "bader_charge_e": 1.12, "gap_on_a_mesh_that_misses_the_band_edges_eV": 2.76}}, {"height_ang": -7.37, "role": "the reference", "stands_at_eV": 0.0, "r2SCAN": {"without_the_guest": {"neighbours_ang": "3 N at 1.945, 1 N at 1.954", "bader_charge_e": 1.67}, "neighbours_ang": "3 N at 2.018, 1 N at 2.024", "move_off_the_site_ang": 0.0, "bader_charge_e": 1.12, "gap_on_a_mesh_that_misses_the_band_edges_eV": 2.76}}], "clean_fault_r2SCAN": {"energy_mJ_per_m2": 323, "expansion_along_the_normal_ang": 0.044, "volume_for_each_site_ang3": 11.41}, "perfect_crystal_r2SCAN": {"space_group": "P6_3mc (186)", "unstrained_cell_to_which_the_indices_refer": {"a_ang": 3.184, "b_ang": 3.184, "c_ang": 5.184, "alpha": 90.0, "beta": 90.0, "gamma": 120.0}, "bulk_modulus_at_fixed_shape_and_sites_GPa": 197, "unstrained_gap_eV": 2.37}, "structures_r2SCAN": {"about": "The atoms are those nearest the guest, in Å from it, with z along the fault's normal.", "cell_ang": [[9.551, 0.0, 0.0], [0.0, 10.369, 0.0], [0.0, 0.0, 33.174]], "at_a_height_of_-0.98_ang": ["Zn 0.000 0.000 0.000", "N -1.647 0.628 -0.918", "N 1.647 0.628 -0.918", "N 0.000 0.028 2.026", "N 0.000 -2.099 0.042", "Ga 0.000 -1.913 1.943", "Ga -1.593 2.536 -0.868", "Ga 1.593 2.536 -0.868", "Ga -1.595 -0.039 -2.705", "Ga 1.595 -0.039 -2.705", "Ga 3.171 -0.019 -0.001", "Ga -3.171 -0.019 -0.001", "Ga -1.580 -2.628 -0.850", "Ga 1.580 -2.629 -0.850", "N 0.000 3.195 0.001", "Ga -1.582 0.663 2.834", "Ga 1.582 0.663 2.834"], "at_the_reference": ["Zn 0.000 0.000 0.000", "N 1.646 0.668 0.954", "N -1.646 0.668 0.954", "N 0.000 -2.021 -0.001", "N 0.000 0.669 -1.911", "Ga 1.579 -2.586 0.908", "Ga 0.000 -2.585 -1.822", "Ga -1.579 -2.586 0.908", "Ga 1.592 2.581 0.915", "Ga -1.592 2.581 0.915", "Ga 1.578 0.011 -2.748", "Ga 0.000 2.583 -1.837", "Ga 3.169 0.012 0.012", "Ga -3.169 0.012 0.012", "Ga -1.578 0.011 -2.748", "Ga 1.595 0.012 2.742", "Ga -1.595 0.012 2.742", "N 0.000 3.241 -0.001"]}, "run_times": ["r²SCAN relaxation of the perfect crystal, in the DFT code (4 atoms): 12 s on 8 vCPUs (AMD EPYC).", "a search of a boundary's structures on the learned potential PET-MAD (48 atoms): 48 s on 16 vCPUs (AMD EPYC).", "r²SCAN relaxation of a fault, with single points of it and of the perfect crystal, in the DFT code (48 atoms): 442 s on 16 vCPUs (AMD EPYC).", "a search of a guest's sites and forms on the learned potential PET-MAD (288 atoms): 160 s on 16 vCPUs (AMD EPYC).", "r²SCAN runs of the wide cell without a guest, in the DFT code, 2 runs (288 atoms): 23 to 311 s each on 16 vCPUs (AMD EPYC, Intel Xeon).", "r²SCAN relaxation and single point of a guest at one site, in the DFT code, 6 runs (288 atoms): 487 to 2,112 s each on 16 vCPUs (AMD EPYC, Intel Xeon).", "HSE06 single points on r²SCAN's structures, in the DFT code (288 atoms): 4,810 s on 32 vCPUs (AMD EPYC 9755).", "PBEsol search for the perfect crystal's volume, in the DFT code (4 atoms): 4 s on 8 vCPUs (AMD EPYC).", "PBEsol single points on r²SCAN's structures, in the DFT code, 3 runs (288 atoms): 328 to 551 s each on 16 vCPUs (Intel Xeon, Intel Xeon Platinum 8375C)."]}